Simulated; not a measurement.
{"formula": "Ga2SiO4F2", "space_group": "Pnma", "property": "elastic stiffness", "method": {"name": "r²SCAN, from the stresses under strains of about 1% with the atoms relaxed, at 0 K", "program": "dft", "known_error": "In our tests of r²SCAN on semiconductors and insulators without moments, the bulk modulus was typically 6% from the measured one (167 crystals), and the shear modulus 4%, mostly too high (57)."}, "notes": ["The constants are the independent ones, in Voigt's notation, with x along a and y in the plane of a and b.", "The first three moduli are a polycrystal's, as Hill's means of Reuss's and Voigt's bounds, and they give the sound speeds and the Debye temperature. The hydrostatic bulk modulus is a single crystal's, in the limit of zero pressure. The minimum conductivity is Cahill's estimate of what vibrations alone would carry in the same solid fully disordered, at high temperature, and isn't the crystal's.", "An elastically stable crystal can still have unstable vibrations.", "The remaining notes are on the crystal's structure and ground state.", "The gap in r²SCAN is typically 20 to 30% too narrow, by our tests."], "structure": {"cell": {"a": 9.043, "b": 8.64, "c": 4.748}, "sites": [["Ga", "8d", 0.1287, 0.0843, 0.0992], ["Si", "4c", 0.4388, 0.25, 0.8965], ["O", "4c", 0.0269, 0.25, 0.3008], ["O", "4c", 0.2593, 0.25, 0.9556], ["O", "8d", 0.0111, 0.5954, 0.2172], ["F", "8d", 0.2483, 0.5648, 0.918]], "relaxed_in": "r²SCAN", "starting_structure": "a guess, made by putting other elements into another crystal's structure, and relaxing or resizing it with learned potentials"}, "values": {"bulk_modulus_GPa": 150, "shear_modulus_GPa": 89.6, "young_modulus_GPa": 224, "poisson_ratio": 0.25, "elastically_stable": true, "elastic_constants_GPa": {"C11": 293, "C12": 87.2, "C13": 120, "C22": 246, "C23": 84.3, "C33": 236, "C44": 107, "C55": 107, "C66": 79.5}, "density_g_per_cm3": 4.83, "hydrostatic_bulk_modulus_GPa": 149, "bulk_modulus_bounds_GPa": [149, 151], "shear_modulus_bounds_GPa": [88.1, 91.0], "universal_anisotropy_index": 0.18, "bulk_over_shear_modulus": 1.67, "young_moduli_along_x_y_z_GPa": [223, 208, 176], "linear_compressibilities_along_x_y_z_per_TPa": [1.61, 2.65, 2.47], "longitudinal_sound_speed_km_per_s": 7.47, "transverse_sound_speed_km_per_s": 4.31, "mean_sound_speed_km_per_s": 4.78, "debye_temperature_K": 654, "minimum_lattice_thermal_conductivity_W_per_m_K": 1.9}, "ground_state": {"method": "r²SCAN", "program": "dft", "energy_above_hull_meV_per_atom": 0, "magnetic_order": "none"}, "run_times": {"this_property": ["r²SCAN relaxation in a fixed cell for the elastic constants, 7 runs (36 atoms, 54 k-points): from 9 s (3 steps) to 53 s (5 steps) on 16 vCPUs, summing to 3.2 min."]}}